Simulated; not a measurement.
{"formula": "FrYSe2", "space_group": "R-3m", "property": "electric field gradients and quadrupole couplings", "method": {"name": "r²SCAN+rVV10", "program": "dft", "known_error": "In our tests on 74 crystals, 83 quadrupole couplings of various elements lay typically 10% from the measured ones, and within 25% four times in five, though small ones can be far off."}, "notes": ["The gradients are for atoms at rest. Vzz is the tensor's principal value of largest size.", "We haven't compared a gradient at Fr with measurement, so the known error doesn't cover it.", "The values leave out spin–orbit coupling.", "The remaining notes are on the crystal's structure and ground state.", "Nearly all the compounds of Fr from which the hull is built are copies of like elements' compounds, so a missing competing phase is likelier than usual.", "The gap in r²SCAN+rVV10 is typically 20 to 30% too narrow, by our tests.", "With spin–orbit coupling a gap in r²SCAN+rVV10 is usually too narrow, so it needn't be nearer the real one than the gap without."], "values": {"sites": {"Fr": {"Vzz_1e21_V_per_m2": -39.0, "asymmetry": 0.0, "Vzz_axis": "along c"}, "Y": {"Vzz_1e21_V_per_m2": 1.6, "asymmetry": 0.0}, "Se": {"Vzz_1e21_V_per_m2": -0.35, "asymmetry": 0.0}}}, "structure": {"cell": {"a": 4.226, "c": 25.429}, "sites": [["Fr", "3a", 0, 0, 0], ["Y", "3b", 0, 0, 0.5], ["Se", "6c", 0, 0, 0.2276]], "relaxed_in": "r²SCAN+rVV10", "starting_structure": "a guess, made by putting other elements into another crystal's structure, with its cell estimated from like compounds, by learned potentials and a fit to DFT's volumes"}, "ground_state": {"method": "r²SCAN+rVV10", "program": "dft", "energy_above_hull_meV_per_atom": 0, "magnetic_order": "none"}, "run_times": {"this_property": ["r²SCAN+rVV10 single point with electric field gradients (4 atoms, 392 k-points): 28 s on 4 vCPUs (Intel Xeon)."]}}